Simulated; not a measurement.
{"material": "P-6m2 TaN(11-20) on R-3m Sr₃V₂O₈(0001)", "family": "metals on semiconductors and insulators", "design": {"substrate": "Sr3V2O8", "film": "TaN P-6m2", "fit": 1}, "method": "One abrupt interface between two stoichiometric slabs in vacuum, at 0 K, with the film strained to the substrate. Indices are on the axes of each space group's standard setting. Each crystal was relaxed beforehand in r²SCAN+rVV10 in VASP. The learned potential PET-MAD ranked its faces and endings, and with D3 chose the arrangement, and but for magnetic metals and some other magnets set the film's thinning and inner displacements and each slab's far face, which DFT holds as they are. r²SCAN+rVV10 in our DFT code (PAW, 480 eV, dipole correction) relaxed up to 6 Å on each side of the interface, and the same atoms of each slab alone, for up to three pairs of endings. The values are those of the pair with the highest work of separation less the cost of its two cuts, which is the potential's less what the bare slabs gain in DFT. Band edges are those of the unstrained bulk crystals in HSE06, plus any spin–orbit shift from r²SCAN in VASP, lined up by the atoms' potentials in each slab's middle, and followed to the interface along any field there.", "check_against_measurements": {"summary": "The barriers were compared with published measurements on 249 pairs, whatever face was measured and with a pair's two barriers related by its measured gap, and were 0.45 eV off for electrons and 0.53 for holes (root mean square), with the largest misses on wide gaps. Their differences between two substrates under one metal beat predicting none, though for electrons only narrowly without the gaps of over 5 eV, but those between two metals on one substrate didn't: they were 0.44 eV off against 0.38, though 70% of those measured at 0.2 eV or more had the right sign. The works were compared with those of 62 pairs, mostly from liquid drops on ceramics or glass and then raised by 28% (the median by which the solid metals' calculated surface energies exceed their liquids' measured surface tensions), and were 0.76 J/m² too high on average, most of all on nitrides, SiC and diamond, and their differences were worse than predicting none (1.04 against 0.54 J/m²). The dipole is unchecked. Where two metals' barriers were calculated to differ by 0.65 eV or more, the measured difference was typically a third of that, so a ranking of metals is the calculation's, and may not hold in real contacts. The 25 electron barriers that were calculated at 0.6 eV or less, with 1.5 eV or more for holes, were 0.5 eV too low on average. About a fifth of the library was added after this comparison: most of its magnets, ordered alloys and semimetals, every crystal of over 24 atoms, and those with Pr, Nd or a noble gas. Eleven electron barriers with those metals, seven of them Cr's, were then 0.77 eV off, or 0.43 without Cr on BN, which was 2.2 eV too low. Three more were stopped unfinished.", "properties": {"electron barrier": {"bar": "missed, with an error in a change of substrate of 0.63 eV, against a bar of 0.40 and 1.31 for predicting no change", "least_change_taken_as_resolved": "0.65 eV"}, "hole barrier": {"bar": "missed, with an error in a change of substrate of 0.80 eV, against a bar of 0.40 and 1.71 for predicting no change", "least_change_taken_as_resolved": "0.8 eV"}}, "failed": {"a barrier's change between two metals on one substrate": "an error of 0.44 eV, against a bar of 0.40 and 0.38 for predicting no change", "work of separation": "an error in a change of 1.04 J/m², against a bar of 0.45 and 0.54 for predicting no change"}}, "known_limit": "Against measurements of liquid metals on crystals with a gap, this method's works of separation did worse than predicting no change. They are those of ideal, clean faces, and can be many times the measured ones, above all on diamond, SiC and nitrides. Our DFT code often warns that a k-mesh, which is shifted off Γ, lacks the crystal's symmetry. For 107 bulk crystals with that warning, the HSE06 gaps were within 0.1 eV of VASP's. Its effect on the slabs is untested.", "warnings": ["Nothing tests how far the two crystals would react in time, or whether this interface could be grown. Other faces, endings or oxygen contents can give very different values."], "caution": "Some of these results are doubtful; see the notes after them.", "substrate": {"formula": "Sr3V2O8", "space_group": "R-3m", "lattice_lengths_A": [5.579, 5.579, 20.135], "face": "(0001)", "cells_in_the_ending": 1, "outer_planes_before_relaxing": "Sr, O₃ at 0.6 Å, V at 1.2 Å, SrO at 2.5 Å", "on_the_relaxed_bare_face": "each element's outermost atom lies at a depth of 0.0 Å for Sr, 0.2 Å for O and 1.0 Å for V", "hse06_gap_eV": 5.23, "r2scan_rvv10_gap_without_spin_orbit_coupling_eV": 4.06, "spin_orbit_coupling_included": true, "bare_ionisation_energy_eV": 5.38, "bare_electron_affinity_eV": 0.14}, "film": {"formula": "TaN", "space_group": "P-6m2", "lattice_lengths_A": [2.931, 2.931, 2.881], "face": "(11-20)", "cells_in_the_ending": 1, "outer_planes_before_relaxing": "TaN, TaN at 1.5 Å, TaN at 2.9 Å", "on_the_relaxed_bare_face": "each element's outermost atom lies at a depth of 0.0 Å for Ta and 0.1 Å for N", "note": "The lattice lengths are the unstrained crystal's, and the bare levels the strained film's.", "bare_work_function_eV": 4.65}, "fit": "2 cells of TaN(11-20) on 1 of Sr₃V₂O₈(0001), with [1-101] along [1-210], in 27.0 Å² and 71 atoms; the film is strained by −3.2% and −4.8% in the plane and +2.0% along its normal", "values": {"electron_barrier_eV": 0.52, "hole_barrier_eV": 4.71, "work_of_separation_J_per_m2": 2.36, "shortest_distance_across_A": 2.11, "interface_dipole_eV": 3.99}, "standard_errors": {"electron_barrier_eV": 0.2, "hole_barrier_eV": 0.2, "interface_dipole_eV": 0.2}, "definitions": {"electron_barrier_eV": "The substrate's conduction edge less the Fermi level.", "hole_barrier_eV": "The Fermi level less the substrate's valence edge.", "work_of_separation_J_per_m2": "The energy to part the interface into two relaxed slabs, with the film still strained.", "shortest_distance_across_A": "The shortest distance between an atom of the substrate and one of the film.", "interface_dipole_eV": "How far joining raises the film's levels against the substrate's, from where a common vacuum level puts them.", "standard_errors": "Rough allowances for tied endings, a field in a slab, charge in r²SCAN's bands or a semimetal's gap on the k-mesh. They aren't statistical, and leave out the method's own error."}, "search": ["the learned potential PET-MAD, with D3's dispersion, relaxed 32 placings, and has a work of separation of 2.96 J/m² for this one", "Sr₃V₂O₈ ends, before relaxing and in one cell of its face, in Sr, O₃ at 0.6 Å, V at 1.2 Å, SrO at 2.5 Å", "TaN ends, before relaxing and in one cell of its face, in TaN, TaN at 1.5 Å, TaN at 2.9 Å"], "other_endings": [], "bonding": "shortest distance across 2.11 Å (Ta–O, the film's atom first); contacts within 1.17 times their covalent radii and 0.7 Å of both atoms' shortest: Ta–O 14.8 per nm² at 2.11–2.16 Å, N–Sr 7.4 per nm² at 2.69–2.72 Å", "structure": {"cell_A": [[5.579, 0.0, 0.0], [-2.789, 4.831, 0.0], [0.0, 0.0, 44.8]], "symbols": "Sr O O O V O Sr O V O O O Sr Sr O O O V O Sr O V O O O Sr Sr O O O V O Sr O V O O O Sr Ta N Ta N Ta N Ta N Ta N Ta N Ta N Ta N Ta N Ta N Ta N Ta N Ta N Ta N Ta N Ta N", "substrate_atoms": 39, "positions_from_the_learned_potential_A": [[5.48, 0.01, 6.95], [4.23, 2.18, 7.38], [1.51, 2.73, 7.58], [2.42, 0.12, 7.19], [2.74, 1.61, 7.96], [-2.6, 4.67, 9.23], [-0.16, 3.41, 9.36], [2.88, 1.29, 9.63], [5.57, 0.0, 10.9], [1.4, 3.99, 11.44], [-1.42, 4.08, 11.57], [-0.07, 1.63, 11.4], [2.79, 1.61, 12.04], [0.0, 3.22, 13.46], [1.4, 0.81, 14.06], [4.18, 0.81, 14.06], [2.79, 3.22, 14.06], [2.79, 4.83, 14.65], [-0.0, 3.22, 15.87], [2.79, 1.61, 16.11], [2.79, 4.83, 16.35], [-0.0, 3.22, 17.57], [4.18, 2.42, 18.16], [1.4, 2.42, 18.16], [2.79, 0.0, 18.16], [2.79, 4.83, 18.76], [2.79, 1.61, 20.18], [1.2, 4.18, 20.69], [-1.54, 3.72, 21.05], [0.23, 1.55, 20.9], [0.04, 3.17, 21.44], [3.58, 1.75, 23.62], [2.51, 4.72, 22.79], [0.5, 3.29, 23.07], [2.55, 1.26, 24.91], [1.11, 0.42, 24.62], [3.54, 0.17, 26.05], [2.11, 2.68, 26.03], [-0.3, 2.86, 25.35], [-0.1, 2.96, 37.85], [3.29, 0.08, 37.78], [1.9, 4.12, 36.42], [-1.55, 3.73, 36.42], [-0.17, 2.92, 34.91], [3.32, 0.11, 34.9], [1.91, 4.12, 33.42], [-1.57, 3.72, 33.42], [-0.18, 2.91, 31.92], [3.32, 0.1, 31.93], [1.92, 4.12, 30.44], [-1.56, 3.73, 30.45], [-0.18, 2.91, 28.93], [3.34, 0.11, 28.94], [2.0, 4.18, 27.46], [-1.57, 3.69, 27.57], [1.3, 0.55, 37.85], [1.89, 2.5, 37.78], [3.3, 1.7, 36.42], [-0.16, 1.32, 36.42], [1.22, 0.5, 34.91], [1.93, 2.52, 34.9], [3.31, 1.71, 33.42], [-0.17, 1.31, 33.42], [1.21, 0.5, 31.92], [1.92, 2.52, 31.93], [3.31, 1.71, 30.45], [-0.17, 1.31, 30.45], [1.21, 0.5, 28.94], [1.94, 2.53, 28.94], [3.32, 1.72, 27.5], [-0.2, 1.32, 27.57]], "relaxed_positions_A": [[5.48, 0.01, 6.95], [4.23, 2.18, 7.38], [1.51, 2.73, 7.58], [2.42, 0.12, 7.19], [2.74, 1.61, 7.96], [-2.6, 4.67, 9.23], [-0.16, 3.41, 9.36], [2.88, 1.29, 9.63], [5.57, 0.0, 10.9], [1.4, 3.99, 11.44], [-1.42, 4.08, 11.57], [-0.07, 1.63, 11.4], [2.79, 1.61, 12.04], [0.0, 3.22, 13.46], [1.4, 0.81, 14.06], [4.18, 0.81, 14.06], [2.79, 3.22, 14.06], [2.79, 4.83, 14.65], [0.0, 3.22, 15.87], [2.79, 1.61, 16.11], [2.79, 4.83, 16.35], [0.0, 3.22, 17.57], [4.18, 2.42, 18.16], [1.4, 2.42, 18.16], [2.79, 0.0, 18.16], [2.79, 4.83, 18.76], [2.79, 1.61, 20.18], [1.19, 4.15, 20.6], [-1.57, 3.76, 20.89], [0.19, 1.54, 20.79], [-0.01, 3.16, 21.34], [3.38, 1.7, 23.09], [2.46, 4.69, 22.68], [0.41, 3.28, 22.98], [2.52, 1.29, 24.53], [1.09, 0.39, 24.5], [3.64, 0.42, 25.87], [2.31, 2.7, 25.88], [-0.2, 2.98, 25.3], [-0.01, 3.05, 37.86], [3.38, 0.17, 37.79], [2.0, 4.21, 36.43], [-1.46, 3.82, 36.43], [-0.08, 3.01, 34.91], [3.42, 0.2, 34.9], [2.0, 4.21, 33.43], [-1.47, 3.81, 33.42], [-0.09, 3.0, 31.91], [3.42, 0.19, 31.92], [2.0, 4.21, 30.4], [-1.46, 3.82, 30.42], [-0.09, 3.0, 28.89], [3.42, 0.19, 28.89], [2.08, 4.26, 27.35], [-1.5, 3.78, 27.52], [1.39, 0.64, 37.86], [1.98, 2.59, 37.79], [3.39, 1.79, 36.43], [-0.06, 1.41, 36.43], [1.31, 0.59, 34.91], [2.02, 2.61, 34.9], [3.4, 1.8, 33.43], [-0.08, 1.4, 33.42], [1.3, 0.59, 31.91], [2.02, 2.61, 31.92], [3.39, 1.79, 30.41], [-0.07, 1.41, 30.42], [1.29, 0.58, 28.91], [2.02, 2.62, 28.89], [3.4, 1.8, 27.45], [-0.12, 1.4, 27.52]], "largest_force_eV_per_A": 0.037}, "notes_on_the_results": {"warnings": ["The Fermi level has reached r²SCAN's own conduction band, whose carriers hold it back, so the barriers are less sure. The edges are read just behind the relaxed atoms.", "The joined cell has rearranged, moving an atom of O in Sr₃V₂O₈ by 1.2 Å, and another search could end elsewhere."]}, "run_times": ["structure search with the learned potential PET-MAD and D3 (71 atoms): 117 s on 16 vCPUs (Intel Xeon).", "r²SCAN+rVV10 potentials and edges of a bulk crystal in our DFT code (13 atoms): 11 s on 16 vCPUs (AMD EPYC).", "HSE06 band edges of a bulk crystal in our DFT code (13 atoms): 22 s on 16 vCPUs (AMD EPYC).", "r²SCAN+rVV10 relaxation of a slab in our DFT code, 3 runs (32 to 71 atoms): 53 to 793 s each on 16 vCPUs (Intel Xeon).", "r²SCAN+rVV10 single point of a slab in our DFT code (71 atoms): 1,646 s on 16 vCPUs (Intel Xeon).", "r²SCAN+rVV10 single point of a slab in our DFT code, 2 runs (32 to 39 atoms): 95 to 138 s each on 16 vCPUs (Intel Xeon)."]}